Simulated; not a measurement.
{"material": "P6₃mc ZnS(10-10) [4H polytype] on Pmn2₁ Cu₂MgSiS₄(010)", "family": "junctions of semiconductors and insulators", "design": {"substrate": "Cu2MgSiS4", "film": "ZnS P6_3mc", "fit": 1}, "method": "One abrupt interface between two stoichiometric slabs in vacuum, at 0 K, with the film strained to the substrate. Indices are on the axes of each space group's standard setting. Each crystal was relaxed beforehand in r²SCAN+rVV10 in VASP. The learned potential PET-MAD ranked its faces and endings, and with D3 chose the arrangement, and but for magnetic metals and some other magnets set the film's thinning and inner displacements and each slab's far face, which DFT holds as they are. r²SCAN+rVV10 in our DFT code (PAW, 480 eV, dipole correction) relaxed up to 6 Å on each side of the interface, and the same atoms of each slab alone, for up to three pairs of endings. The values are those of the pair with the highest work of separation less the cost of its two cuts, which is the potential's less what the bare slabs gain in DFT. Band edges are those of the unstrained bulk crystals in HSE06, plus any spin–orbit shift from r²SCAN in VASP, lined up by the atoms' potentials in each slab's middle, and followed to the interface along any field there.", "check_against_measurements": {"summary": "The valence offsets were compared with published measurements on 103 pairs, whatever face was measured, and the conduction offsets on 40, many of them derived from measured gaps. They were 0.91 and 0.93 eV off (root mean square). Half of the valence offsets were within 0.38 eV, but 19 missed by over 1 eV, and the worst by 3.9 eV. Sorted afterwards, those with a face that is said to be made neutral by a partly filled plane, or with a warning of a field, did no better than predicting no change, and those with a gap of over 6 eV were about 1.2 eV off. The work and the dipole are unchecked. About a fifth of the library was added after this comparison: most of its magnets, ordered alloys and semimetals, every crystal of over 24 atoms, and those with Pr, Nd or a noble gas.", "properties": {"valence offset": {"bar": "missed, with a mean error in a change of 0.92 eV, against a bar of 0.35 and 1.76 for predicting no change", "least_change_taken_as_resolved": "0.95 eV"}, "conduction offset": {"bar": "missed, with a mean error in a change of 0.70 eV, against a bar of 0.35 and 1.42 for predicting no change", "least_change_taken_as_resolved": "0.95 eV"}}}, "warnings": ["Nothing tests how far the two crystals would react in time, or whether this interface could be grown. Other faces, endings or oxygen contents can give very different values."], "substrate": {"formula": "Cu2MgSiS4", "space_group": "Pmn2_1", "lattice_lengths_A": [7.507, 6.385, 6.154], "face": "(010)", "cells_in_the_ending": 1, "outer_planes_before_relaxing": "Cu₂S₂, MgSiS at 1.0 Å, S at 1.3 Å", "on_the_relaxed_bare_face": "each element's outermost atom lies at a depth of 0.0 Å for S, 0.7 Å for Cu, 1.0 Å for Si and 1.2 Å for Mg", "hse06_gap_eV": 3.11, "r2scan_rvv10_gap_without_spin_orbit_coupling_eV": 2.24, "spin_orbit_coupling_included": true, "bare_ionisation_energy_eV": 6.01, "bare_electron_affinity_eV": 2.91}, "film": {"formula": "ZnS", "space_group": "P6_3mc", "lattice_lengths_A": [3.796, 3.796, 12.425], "face": "(10-10)", "cells_in_the_ending": 1, "outer_planes_before_relaxing": "ZnS, Zn₂S₂ at 1.1 Å, ZnS at 2.2 Å", "on_the_relaxed_bare_face": "each element's outermost atom lies at a depth of 0.0 Å for S and 0.7 Å for Zn", "note": "The lattice lengths are the unstrained crystal's, and the bare levels the strained film's.", "hse06_gap_eV": 3.44, "r2scan_rvv10_gap_without_spin_orbit_coupling_eV": 2.73, "spin_orbit_coupling_included": true, "bare_ionisation_energy_eV": 6.82, "bare_electron_affinity_eV": 3.38}, "fit": "2 cells of ZnS(10-10) on 2 of Cu₂MgSiS₄(010), with [1-210] along [100], in 92.4 Å² and 192 atoms; the film is strained by −0.9% and −1.1% in the plane and +0.9% along its normal", "values": {"valence_offset_eV": -0.49, "conduction_offset_eV": -0.16, "work_of_separation_J_per_m2": 0.56, "shortest_distance_across_A": 2.29, "interface_dipole_eV": 0.32, "alignment": "staggered (type II), with the lower conduction edge in ZnS and the higher valence edge in Cu₂MgSiS₄"}, "standard_errors": {}, "definitions": {"valence_offset_eV": "The film's valence edge less the substrate's.", "conduction_offset_eV": "The film's conduction edge less the substrate's.", "work_of_separation_J_per_m2": "The energy to part the interface into two relaxed slabs, with the film still strained.", "shortest_distance_across_A": "The shortest distance between an atom of the substrate and one of the film.", "interface_dipole_eV": "How far joining raises the film's levels against the substrate's, from where a common vacuum level puts them."}, "search": ["the learned potential PET-MAD, with D3's dispersion, relaxed 32 placings, and has a work of separation of 0.59 J/m² for this one", "Cu₂MgSiS₄ ends, before relaxing and in one cell of its face, in Cu₂S₂, MgSiS at 1.0 Å, S at 1.3 Å", "ZnS ends, before relaxing and in one cell of its face, in ZnS, Zn₂S₂ at 1.1 Å, ZnS at 2.2 Å", "this ZnS is the 4H polytype, with four planes of anions to a repeat"], "other_endings": [], "bonding": "shortest distance across 2.29 Å (S–Cu, the film's atom first); contacts within 1.17 times their covalent radii and 0.7 Å of both atoms' shortest: S–Cu 2.2 per nm² at 2.29 Å, Zn–S 2.2 per nm² at 2.43 Å", "structure": {"cell_A": [[0.0, 7.507, 0.0], [-12.308, 0.0, 0.0], [0.0, 0.0, 51.84]], "symbols": "S S Cu Cu S Si Mg S S Mg Si S Cu Cu S S S S Cu Cu S Si Mg S S Mg Si S Cu Cu S S S S Cu Cu S Si Mg S S Mg Si S Cu Cu S S S S Cu Cu S Si Mg S S Mg Si S Cu Cu S S S S Cu Cu S Si Mg S S Mg Si S Cu Cu S S S S Cu Cu S Si Mg S S Mg Si S Cu Cu S S Zn S Zn Zn S S Zn S Zn S Zn Zn S S Zn S Zn S Zn Zn S S Zn S Zn S Zn Zn S S Zn S Zn S Zn Zn S S Zn S Zn S Zn Zn S S Zn S Zn S Zn Zn S S Zn S Zn S Zn Zn S S Zn S Zn S Zn Zn S S Zn S Zn S Zn Zn S S Zn S Zn S Zn Zn S S Zn S Zn S Zn Zn S S Zn S", "substrate_atoms": 96, "positions_from_the_learned_potential_A": [[-5.41, 1.72, 6.79], [-5.41, 5.78, 6.8], [-3.33, 1.86, 7.51], [-3.33, 5.64, 7.52], [-2.11, 7.5, 7.7], [-6.1, 7.51, 7.83], [-6.02, 3.75, 8.03], [-2.36, 3.75, 8.18], [-5.48, 0.0, 9.91], [-3.01, 0.0, 10.0], [-3.03, 3.75, 10.22], [-5.17, 3.75, 10.32], [-12.3, 1.83, 11.08], [-12.3, 5.68, 11.08], [-2.26, 2.02, 11.21], [-2.26, 5.49, 11.21], [-5.35, 1.72, 13.26], [-5.35, 5.79, 13.26], [-3.08, 1.9, 13.36], [-3.08, 5.61, 13.36], [-2.09, 0.0, 14.17], [-6.11, 0.0, 14.28], [-6.09, 3.75, 14.42], [-2.39, 3.75, 14.52], [-5.47, 0.0, 16.32], [-3.02, 0.0, 16.41], [-3.03, 3.75, 16.56], [-5.17, 3.75, 16.66], [-0.01, 1.86, 17.48], [-0.01, 5.65, 17.48], [-2.28, 2.03, 17.58], [-2.28, 5.47, 17.58], [-5.35, 1.71, 19.64], [-5.35, 5.79, 19.64], [-3.08, 1.92, 19.75], [-3.08, 5.59, 19.75], [-2.08, 7.51, 20.51], [-6.13, 7.5, 20.66], [-6.17, 3.75, 20.74], [-2.34, 3.75, 20.88], [-5.53, 7.51, 22.72], [-3.12, 0.01, 22.68], [-3.1, 3.76, 22.87], [-5.2, 3.75, 22.96], [-0.16, 1.89, 23.36], [-0.16, 5.61, 23.36], [-2.3, 2.02, 23.9], [-2.3, 5.5, 23.89], [-11.57, 1.72, 6.79], [-11.57, 5.78, 6.8], [-9.49, 1.86, 7.51], [-9.49, 5.64, 7.52], [-8.26, 7.5, 7.7], [-12.26, 7.51, 7.83], [-12.17, 3.75, 8.03], [-8.51, 3.75, 8.18], [-11.63, 0.0, 9.91], [-9.17, 0.0, 10.0], [-9.19, 3.75, 10.22], [-11.32, 3.75, 10.32], [-6.14, 1.83, 11.08], [-6.15, 5.68, 11.08], [-8.42, 2.02, 11.21], [-8.42, 5.49, 11.21], [-11.51, 1.72, 13.26], [-11.51, 5.79, 13.26], [-9.24, 1.9, 13.36], [-9.24, 5.61, 13.36], [-8.24, 0.0, 14.17], [-12.26, 0.0, 14.28], [-12.25, 3.75, 14.42], [-8.55, 3.75, 14.52], [-11.62, 0.0, 16.32], [-9.17, 0.0, 16.41], [-9.18, 3.75, 16.56], [-11.32, 3.75, 16.66], [-6.16, 1.86, 17.48], [-6.16, 5.65, 17.48], [-8.43, 2.03, 17.58], [-8.43, 5.47, 17.58], [-11.5, 1.73, 19.64], [-11.5, 5.78, 19.63], [-9.22, 1.91, 19.74], [-9.22, 5.6, 19.74], [-8.25, 7.5, 20.52], [-12.25, 7.51, 20.63], [-12.16, 3.75, 20.88], [-8.61, 3.75, 20.91], [-11.55, 7.51, 22.67], [-9.03, 0.0, 22.83], [-9.12, 3.75, 23.02], [-11.31, 3.75, 23.22], [-6.21, 1.89, 23.87], [-6.21, 5.62, 23.87], [-8.46, 2.03, 24.01], [-8.47, 5.48, 24.01], [-9.57, 0.01, 44.34], [-11.6, 7.51, 45.05], [-0.1, 1.88, 43.96], [-6.24, 1.88, 43.17], [-2.37, 1.88, 43.86], [-8.4, 1.88, 43.76], [-2.75, 3.76, 42.69], [-5.23, 3.76, 42.56], [-9.25, 1.88, 41.48], [-11.53, 1.88, 41.63], [-12.21, 0.0, 40.44], [-6.07, 7.51, 40.36], [-2.22, 0.01, 40.41], [-8.38, 0.01, 40.44], [-2.97, 1.89, 39.31], [-5.28, 1.87, 39.3], [-9.12, 0.02, 38.23], [-11.44, 7.5, 38.23], [-12.2, 1.87, 37.11], [-6.04, 1.87, 37.11], [-2.2, 1.89, 37.11], [-8.36, 1.89, 37.1], [-2.97, 3.77, 35.99], [-5.28, 3.75, 35.98], [-9.12, 1.89, 34.91], [-11.44, 1.87, 34.92], [-12.2, 7.5, 33.79], [-6.04, 7.5, 33.79], [-2.2, 0.01, 33.8], [-8.36, 0.02, 33.79], [-2.97, 1.89, 32.67], [-5.28, 1.87, 32.67], [-9.12, 0.02, 31.59], [-11.44, 7.5, 31.6], [-12.22, 1.87, 30.53], [-6.07, 1.88, 30.47], [-2.22, 1.87, 30.46], [-8.37, 1.89, 30.49], [-3.07, 3.76, 29.41], [-5.36, 3.76, 29.31], [-8.93, 1.87, 28.22], [-11.39, 1.87, 28.32], [-0.1, 0.0, 27.67], [-6.23, 7.51, 27.12], [-2.25, 0.0, 27.09], [-8.49, 0.0, 27.04], [-3.18, 1.92, 26.15], [-5.4, 1.86, 26.02], [-9.57, 3.76, 44.34], [-11.6, 3.75, 45.05], [-0.1, 5.63, 43.96], [-6.24, 5.63, 43.17], [-2.37, 5.63, 43.86], [-8.4, 5.64, 43.76], [-2.75, 0.0, 42.69], [-5.23, 0.0, 42.56], [-9.25, 5.64, 41.48], [-11.53, 5.63, 41.63], [-12.21, 3.76, 40.44], [-6.07, 3.75, 40.36], [-2.22, 3.76, 40.41], [-8.38, 3.76, 40.44], [-2.97, 5.64, 39.31], [-5.28, 5.63, 39.3], [-9.12, 3.77, 38.23], [-11.44, 3.75, 38.23], [-12.2, 5.62, 37.11], [-6.04, 5.63, 37.11], [-2.2, 5.64, 37.11], [-8.36, 5.65, 37.1], [-2.97, 0.01, 35.99], [-5.28, 7.5, 35.98], [-9.12, 5.65, 34.91], [-11.44, 5.63, 34.92], [-12.2, 3.75, 33.79], [-6.04, 3.75, 33.79], [-2.2, 3.77, 33.8], [-8.36, 3.77, 33.79], [-2.97, 5.64, 32.67], [-5.28, 5.63, 32.67], [-9.12, 3.77, 31.59], [-11.44, 3.75, 31.6], [-12.22, 5.63, 30.53], [-6.07, 5.63, 30.47], [-2.22, 5.65, 30.46], [-8.37, 5.65, 30.49], [-3.06, 0.01, 29.35], [-5.35, 0.0, 29.33], [-8.93, 5.64, 28.22], [-11.38, 5.64, 28.32], [-0.08, 3.76, 27.67], [-6.24, 3.75, 27.08], [-2.25, 3.76, 27.18], [-8.5, 3.76, 27.09], [-3.17, 5.6, 26.14], [-5.4, 5.65, 26.02]], "relaxed_positions_A": [[-5.41, 1.72, 6.79], [-5.41, 5.78, 6.8], [-3.33, 1.86, 7.51], [-3.33, 5.64, 7.52], [-2.11, 7.5, 7.7], [-6.1, 7.51, 7.83], [-6.02, 3.75, 8.03], [-2.36, 3.75, 8.18], [-5.48, 0.0, 9.91], [-3.01, 0.0, 10.0], [-3.03, 3.75, 10.22], [-5.17, 3.75, 10.32], [-12.3, 1.83, 11.08], [-12.3, 5.68, 11.08], [-2.26, 2.02, 11.21], [-2.26, 5.49, 11.21], [-5.35, 1.72, 13.26], [-5.35, 5.79, 13.26], [-3.08, 1.9, 13.36], [-3.08, 5.61, 13.36], [-2.09, 0.0, 14.17], [-6.11, 0.0, 14.28], [-6.09, 3.75, 14.42], [-2.39, 3.75, 14.52], [-5.47, 0.0, 16.32], [-3.02, 0.0, 16.41], [-3.03, 3.75, 16.56], [-5.17, 3.75, 16.66], [-0.01, 1.86, 17.48], [-0.01, 5.65, 17.48], [-2.28, 2.03, 17.58], [-2.28, 5.47, 17.58], [-5.35, 1.72, 19.63], [-5.35, 5.79, 19.63], [-3.08, 1.91, 19.74], [-3.08, 5.6, 19.74], [-2.08, 7.51, 20.53], [-6.12, 7.51, 20.66], [-6.17, 3.75, 20.75], [-2.34, 3.75, 20.89], [-5.54, 7.51, 22.72], [-3.12, 0.0, 22.71], [-3.09, 3.76, 22.88], [-5.19, 3.75, 22.97], [-0.14, 1.89, 23.39], [-0.14, 5.62, 23.39], [-2.29, 2.01, 23.91], [-2.29, 5.5, 23.91], [-11.57, 1.72, 6.79], [-11.57, 5.78, 6.8], [-9.49, 1.86, 7.51], [-9.49, 5.64, 7.52], [-8.26, 7.5, 7.7], [-12.26, 7.51, 7.83], [-12.17, 3.75, 8.03], [-8.51, 3.75, 8.18], [-11.63, 0.0, 9.91], [-9.17, 0.0, 10.0], [-9.19, 3.75, 10.22], [-11.32, 3.75, 10.32], [-6.14, 1.83, 11.08], [-6.15, 5.68, 11.08], [-8.42, 2.02, 11.21], [-8.42, 5.49, 11.21], [-11.51, 1.72, 13.26], [-11.51, 5.79, 13.26], [-9.24, 1.9, 13.36], [-9.24, 5.61, 13.36], [-8.24, 0.0, 14.17], [-12.26, 0.0, 14.28], [-12.25, 3.75, 14.42], [-8.55, 3.75, 14.52], [-11.62, 0.0, 16.32], [-9.17, 0.0, 16.41], [-9.18, 3.75, 16.56], [-11.32, 3.75, 16.66], [-6.16, 1.86, 17.48], [-6.16, 5.65, 17.48], [-8.43, 2.03, 17.58], [-8.43, 5.47, 17.58], [-11.5, 1.72, 19.63], [-11.5, 5.78, 19.63], [-9.23, 1.9, 19.74], [-9.23, 5.61, 19.74], [-8.25, 7.51, 20.52], [-12.25, 7.51, 20.64], [-12.16, 3.75, 20.87], [-8.61, 3.75, 20.9], [-11.55, 7.51, 22.68], [-9.03, 0.0, 22.83], [-9.11, 3.75, 23.01], [-11.31, 3.75, 23.19], [-6.2, 1.9, 23.89], [-6.21, 5.61, 23.89], [-8.47, 2.03, 24.01], [-8.47, 5.48, 24.01], [-9.58, 0.0, 44.36], [-11.61, 7.5, 45.07], [-0.1, 1.87, 43.98], [-6.25, 1.88, 43.19], [-2.37, 1.88, 43.88], [-8.41, 1.88, 43.78], [-2.75, 3.75, 42.71], [-5.24, 3.76, 42.58], [-9.26, 1.88, 41.5], [-11.53, 1.88, 41.65], [-12.21, 0.0, 40.46], [-6.07, 7.5, 40.38], [-2.22, 0.01, 40.43], [-8.38, 0.0, 40.46], [-2.97, 1.89, 39.33], [-5.29, 1.87, 39.32], [-9.13, 0.01, 38.25], [-11.44, 7.5, 38.25], [-12.2, 1.87, 37.13], [-6.05, 1.87, 37.12], [-2.21, 1.89, 37.13], [-8.36, 1.89, 37.12], [-2.97, 3.76, 36.01], [-5.29, 3.75, 36.0], [-9.13, 1.89, 34.93], [-11.44, 1.87, 34.94], [-12.2, 7.5, 33.81], [-6.05, 7.5, 33.81], [-2.21, 0.01, 33.82], [-8.36, 0.01, 33.81], [-2.97, 1.89, 32.69], [-5.29, 1.87, 32.68], [-9.13, 0.01, 31.61], [-11.44, 7.5, 31.62], [-12.22, 1.87, 30.54], [-6.07, 1.89, 30.49], [-2.22, 1.87, 30.48], [-8.38, 1.89, 30.51], [-3.08, 3.76, 29.43], [-5.36, 3.76, 29.33], [-8.93, 1.87, 28.24], [-11.39, 1.87, 28.32], [-0.11, 0.0, 27.68], [-6.24, 7.51, 27.14], [-2.27, 0.0, 27.11], [-8.5, 0.0, 27.05], [-3.18, 1.91, 26.16], [-5.41, 1.86, 26.03], [-9.58, 3.76, 44.36], [-11.61, 3.75, 45.07], [-0.1, 5.63, 43.98], [-6.25, 5.63, 43.19], [-2.37, 5.63, 43.88], [-8.41, 5.63, 43.78], [-2.75, 0.0, 42.71], [-5.24, 0.0, 42.58], [-9.26, 5.64, 41.5], [-11.53, 5.63, 41.65], [-12.21, 3.75, 40.46], [-6.07, 3.75, 40.38], [-2.22, 3.76, 40.43], [-8.38, 3.76, 40.46], [-2.97, 5.64, 39.33], [-5.29, 5.63, 39.32], [-9.13, 3.77, 38.25], [-11.44, 3.75, 38.25], [-12.2, 5.62, 37.13], [-6.05, 5.62, 37.12], [-2.21, 5.64, 37.13], [-8.36, 5.64, 37.12], [-2.97, 0.01, 36.01], [-5.29, 7.5, 36.0], [-9.13, 5.64, 34.93], [-11.44, 5.63, 34.94], [-12.2, 3.75, 33.81], [-6.05, 3.75, 33.81], [-2.21, 3.76, 33.82], [-8.36, 3.77, 33.81], [-2.97, 5.64, 32.69], [-5.29, 5.63, 32.68], [-9.13, 3.77, 31.61], [-11.44, 3.75, 31.62], [-12.22, 5.63, 30.54], [-6.07, 5.63, 30.49], [-2.22, 5.64, 30.48], [-8.38, 5.64, 30.51], [-3.07, 0.01, 29.38], [-5.35, 0.0, 29.34], [-8.93, 5.64, 28.24], [-11.39, 5.64, 28.32], [-0.08, 3.75, 27.67], [-6.25, 3.76, 27.08], [-2.26, 3.76, 27.2], [-8.51, 3.76, 27.1], [-3.18, 5.6, 26.16], [-5.41, 5.65, 26.03]], "largest_force_eV_per_A": 0.024}, "run_times": ["structure search with the learned potential PET-MAD and D3 (192 atoms): 438 s on 16 vCPUs (AMD EPYC).", "r²SCAN+rVV10 potentials and edges of a bulk crystal in our DFT code, 2 runs (8 to 16 atoms): 7 to 19 s each on 16 vCPUs (AMD EPYC, Intel Xeon).", "HSE06 band edges of a bulk crystal in our DFT code, 2 runs (8 to 16 atoms): 20 to 22 s each on 16 vCPUs (Intel Xeon).", "r²SCAN+rVV10 relaxation of a slab in our DFT code, 3 runs (96 to 192 atoms): 90 to 234 s each on 16 vCPUs (Intel Xeon).", "r²SCAN+rVV10 single point of a slab in our DFT code, 3 runs (96 to 192 atoms): 49 to 353 s each on 16 vCPUs (AMD EPYC, Intel Xeon)."]}